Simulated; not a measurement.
{"material": "Fm-3m LaN(100) on P4/nmm SrTiN₂(001)", "family": "junctions of semiconductors and insulators", "design": {"substrate": "SrTiN2", "film": "LaN", "fit": 1}, "method": "One abrupt interface between two stoichiometric slabs in vacuum, at 0 K, with the film strained to the substrate. Indices are on the axes of each space group's standard setting. Each crystal was relaxed beforehand in r²SCAN+rVV10 in VASP. The learned potential PET-MAD ranked its faces and endings, and with D3 chose the arrangement, and but for magnetic metals and some other magnets set the film's thinning and inner displacements and each slab's far face, which DFT holds as they are. r²SCAN+rVV10 in our DFT code (PAW, 480 eV, dipole correction) relaxed up to 6 Å on each side of the interface, and the same atoms of each slab alone, for up to three pairs of endings. The values are those of the pair with the highest work of separation less the cost of its two cuts, which is the potential's less what the bare slabs gain in DFT. Band edges are those of the unstrained bulk crystals in HSE06, plus any spin–orbit shift from r²SCAN in VASP, lined up by the atoms' potentials in each slab's middle, and followed to the interface along any field there.", "check_against_measurements": {"summary": "The valence offsets were compared with published measurements on 103 pairs, whatever face was measured, and the conduction offsets on 40, many of them derived from measured gaps. They were 0.91 and 0.93 eV off (root mean square). Half of the valence offsets were within 0.38 eV, but 19 missed by over 1 eV, and the worst by 3.9 eV. Sorted afterwards, those with a face that is said to be made neutral by a partly filled plane, or with a warning of a field, did no better than predicting no change, and those with a gap of over 6 eV were about 1.2 eV off. The work and the dipole are unchecked. About a fifth of the library was added after this comparison: most of its magnets, ordered alloys and semimetals, every crystal of over 24 atoms, and those with Pr, Nd or a noble gas.", "properties": {"valence offset": {"bar": "missed, with a mean error in a change of 0.92 eV, against a bar of 0.35 and 1.76 for predicting no change", "least_change_taken_as_resolved": "0.95 eV"}, "conduction offset": {"bar": "missed, with a mean error in a change of 0.70 eV, against a bar of 0.35 and 1.42 for predicting no change", "least_change_taken_as_resolved": "0.95 eV"}}}, "known_limit": "Our DFT code often warns that a k-mesh, which is shifted off Γ, lacks the crystal's symmetry. For 107 bulk crystals with that warning, the HSE06 gaps were within 0.1 eV of VASP's. Its effect on the slabs is untested.", "warnings": ["Nothing tests how far the two crystals would react in time, or whether this interface could be grown. Other faces, endings or oxygen contents can give very different values."], "substrate": {"formula": "SrTiN2", "space_group": "P4/nmm", "lattice_lengths_A": [3.877, 3.877, 7.692], "face": "(001)", "cells_in_the_ending": 1, "outer_planes_before_relaxing": "SrN, Ti at 1.9 Å, N₂ at 2.6 Å", "on_the_relaxed_bare_face": "each element's outermost atom lies at a depth of 0.0 Å for Sr, 0.1 Å for N and 1.9 Å for Ti", "hse06_gap_eV": 1.92, "r2scan_rvv10_gap_without_spin_orbit_coupling_eV": 1.15, "spin_orbit_coupling_included": true, "bare_ionisation_energy_eV": 3.2, "bare_electron_affinity_eV": 1.29}, "film": {"formula": "LaN", "space_group": "Fm-3m", "lattice_lengths_A": [5.29, 5.29, 5.29], "face": "(100)", "cells_in_the_ending": 1, "outer_planes_before_relaxing": "LaN, LaN at 2.6 Å", "on_the_relaxed_bare_face": "each element's outermost atom lies at a depth of 0.0 Å for La and 0.1 Å for N", "note": "The lattice lengths are the unstrained crystal's, and the bare levels the strained film's.", "hse06_gap_eV": 0.64, "r2scan_rvv10_gap_without_spin_orbit_coupling_eV": 0.13, "spin_orbit_coupling_included": true, "bare_ionisation_energy_eV": 3.62, "bare_electron_affinity_eV": 2.98}, "fit": "1 cell of LaN(100) on 1 of SrTiN₂(001), with [01-1] along [100], in 15.0 Å² and 42 atoms; the film is strained by +3.6% and +3.6% in the plane and −1.9% along its normal", "values": {"valence_offset_eV": 0.53, "conduction_offset_eV": -0.74, "work_of_separation_J_per_m2": 1.77, "shortest_distance_across_A": 2.6, "interface_dipole_eV": 0.95, "alignment": "straddling (type I), with the lower conduction edge in LaN and the higher valence edge in LaN"}, "standard_errors": {}, "definitions": {"valence_offset_eV": "The film's valence edge less the substrate's.", "conduction_offset_eV": "The film's conduction edge less the substrate's.", "work_of_separation_J_per_m2": "The energy to part the interface into two relaxed slabs, with the film still strained.", "shortest_distance_across_A": "The shortest distance between an atom of the substrate and one of the film.", "interface_dipole_eV": "How far joining raises the film's levels against the substrate's, from where a common vacuum level puts them."}, "search": ["the learned potential PET-MAD, with D3's dispersion, relaxed 32 placings, and has a work of separation of 1.90 J/m² for this one", "SrTiN₂ ends, before relaxing and in one cell of its face, in SrN, Ti at 1.9 Å, N₂ at 2.6 Å", "LaN ends, before relaxing and in one cell of its face, in LaN, LaN at 2.6 Å"], "other_endings": [], "bonding": "shortest distance across 2.60 Å (N–Sr, the film's atom first); contacts within 1.17 times their covalent radii and 0.7 Å of both atoms' shortest: N–Sr 6.7 per nm² at 2.60 Å, La–N 6.7 per nm² at 2.65 Å", "structure": {"cell_A": [[3.877, 0.0, 0.0], [0.0, 3.877, 0.0], [0.0, 0.0, 57.6]], "symbols": "Sr N Ti N N Ti N Sr Sr N Ti N N Ti N Sr Sr N Ti N N Ti N Sr La N La N La N La N La N La N La N La N La N", "substrate_atoms": 24, "positions_from_the_learned_potential_A": [[0.01, 1.94, 7.01], [1.94, 0.0, 7.17], [1.94, 0.0, 8.98], [3.87, 0.0, 9.64], [1.93, 1.94, 9.65], [3.88, 1.94, 10.3], [0.0, 1.94, 12.13], [1.94, 0.0, 12.24], [0.0, 1.94, 14.73], [1.94, 0.0, 14.83], [1.94, 0.0, 16.66], [0.0, 0.0, 17.33], [1.94, 1.94, 17.33], [0.0, 1.94, 17.99], [0.0, 1.94, 19.82], [1.94, 0.0, 19.93], [0.0, 1.94, 22.42], [1.94, 0.0, 22.52], [1.94, 0.0, 24.35], [3.87, 0.0, 25.01], [1.94, 1.94, 25.01], [0.0, 1.94, 25.68], [0.0, 1.95, 27.5], [1.94, 3.87, 27.63], [0.01, 2.0, 50.59], [1.93, 3.51, 50.5], [1.96, 0.01, 48.12], [3.86, 1.88, 48.17], [0.01, 1.9, 45.58], [1.95, 3.84, 45.58], [1.95, 3.84, 42.99], [0.01, 1.9, 42.99], [0.01, 1.9, 40.39], [1.95, 3.84, 40.39], [1.95, 3.84, 37.8], [0.01, 1.9, 37.8], [0.01, 1.9, 35.2], [1.95, 3.84, 35.2], [1.95, 3.78, 32.68], [0.0, 2.0, 32.67], [0.0, 1.83, 30.18], [1.96, 0.19, 30.19]], "relaxed_positions_A": [[0.01, 1.94, 7.01], [1.94, 0.0, 7.17], [1.94, 0.0, 8.98], [3.87, 0.0, 9.64], [1.93, 1.94, 9.65], [3.88, 1.94, 10.3], [0.0, 1.94, 12.13], [1.94, 0.0, 12.24], [0.0, 1.94, 14.73], [1.94, 0.0, 14.83], [1.94, 0.0, 16.66], [0.0, 0.0, 17.33], [1.94, 1.94, 17.33], [0.0, 1.94, 17.99], [0.0, 1.94, 19.82], [1.94, 0.0, 19.93], [0.0, 1.94, 22.42], [1.94, 0.0, 22.52], [1.94, 0.0, 24.35], [3.88, -0.0, 25.01], [1.94, 1.94, 25.01], [0.0, 1.94, 25.67], [0.0, 1.95, 27.5], [1.94, 3.86, 27.59], [-0.0, 1.98, 50.64], [1.92, 3.48, 50.56], [1.95, -0.01, 48.17], [3.86, 1.86, 48.22], [0.0, 1.88, 45.64], [1.94, 3.82, 45.64], [1.94, 3.82, 43.05], [0.0, 1.88, 43.05], [0.0, 1.88, 40.45], [1.94, 3.82, 40.45], [1.94, 3.82, 37.85], [0.0, 1.88, 37.85], [0.0, 1.88, 35.26], [1.94, 3.82, 35.26], [1.94, 3.72, 32.68], [0.0, 2.09, 32.68], [0.0, 1.79, 30.14], [1.94, 0.23, 30.18]], "largest_force_eV_per_A": 0.019}, "run_times": ["structure search with the learned potential PET-MAD and D3 (42 atoms): 93 s on 16 vCPUs (AMD EPYC).", "r²SCAN+rVV10 potentials and edges of a bulk crystal in our DFT code, 2 runs (2 to 8 atoms): 3 to 14 s each on 16 vCPUs (AMD EPYC).", "HSE06 band edges of a bulk crystal in our DFT code, 2 runs (2 to 8 atoms): 4 s each on 16 vCPUs (AMD EPYC).", "r²SCAN+rVV10 relaxation of a slab in our DFT code, 3 runs (18 to 42 atoms): 35 to 93 s each on 16 vCPUs (AMD EPYC).", "r²SCAN+rVV10 single point of a slab in our DFT code, 3 runs (18 to 42 atoms): 13 to 36 s each on 16 vCPUs (AMD EPYC)."]}